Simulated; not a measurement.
{"material": "P-62m CaAgAs(10-10) on Pnma GeS(100)", "family": "junctions of semiconductors and insulators", "design": {"substrate": "GeS", "film": "CaAgAs", "fit": 1}, "method": "One abrupt interface between two stoichiometric slabs in vacuum, at 0 K, with the film strained to the substrate. Indices are on the axes of each space group's standard setting. Each crystal was relaxed beforehand in r²SCAN+rVV10 in VASP. The learned potential PET-MAD ranked its faces and endings, and with D3 chose the arrangement, and but for magnetic metals and some other magnets set the film's thinning and inner displacements and each slab's far face, which DFT holds as they are. r²SCAN+rVV10 in our DFT code (PAW, 480 eV, dipole correction) relaxed up to 6 Å on each side of the interface, and the same atoms of each slab alone, for up to three pairs of endings. The values are those of the pair with the highest work of separation less the cost of its two cuts, which is the potential's less what the bare slabs gain in DFT. Band edges are those of the unstrained bulk crystals in HSE06, plus any spin–orbit shift, lined up by the atoms' potentials in each slab's middle, and followed to the interface along any field there. The spin–orbit shifts of CaAgAs are HSE06's own, on that build. They're how far the whole zone's edges move, against the mean potential, when the coupling is turned on. The spin–orbit shifts of GeS are from r²SCAN in VASP. A bare slab's levels follow its field only until a band edge reaches the Fermi level, but the dipole follows it all the way, as the joined cell's levels do.", "check_against_measurements": {"summary": "The valence offsets were compared with published measurements on 103 pairs, whatever face was measured, and the conduction offsets on 40, many of them derived from measured gaps. They were 0.91 and 0.93 eV off (root mean square). Half of the valence offsets were within 0.38 eV, but 19 missed by over 1 eV, and the worst by 3.9 eV. Sorted afterwards, those with a face that is said to be made neutral by a partly filled plane, or with a warning of a field, did no better than predicting no change, and those with a gap of over 6 eV were about 1.2 eV off. The work and the dipole are unchecked. About a fifth of the library was added after this comparison: most of its magnets, ordered alloys and semimetals, every crystal of over 24 atoms, and those with Pr, Nd or a noble gas.", "properties": {"valence offset": {"bar": "missed, with a mean error in a change of 0.92 eV, against a bar of 0.35 and 1.76 for predicting no change", "least_change_taken_as_resolved": "0.95 eV"}, "conduction offset": {"bar": "missed, with a mean error in a change of 0.70 eV, against a bar of 0.35 and 1.42 for predicting no change", "least_change_taken_as_resolved": "0.95 eV"}}}, "warnings": ["Nothing tests how far the two crystals would react in time, or whether this interface could be grown. Other faces, endings or oxygen contents can give very different values."], "caution": "Some of these results are doubtful; see the notes after them.", "substrate": {"formula": "GeS", "space_group": "Pnma", "lattice_lengths_A": [10.519, 3.602, 4.409], "face": "(100)", "cells_in_the_ending": 1, "outer_planes_before_relaxing": "GeS, GeS at 2.5 Å", "on_the_relaxed_bare_face": "each element's outermost atom lies at a depth of 0.0 Å for Ge and 0.3 Å for S", "hse06_gap_eV": 1.69, "r2scan_rvv10_gap_without_spin_orbit_coupling_eV": 1.3, "spin_orbit_coupling_included": true, "bare_ionisation_energy_eV": 5.16, "bare_electron_affinity_eV": 3.47}, "film": {"formula": "CaAgAs", "space_group": "P-62m", "lattice_lengths_A": [7.18, 7.18, 4.264], "face": "(10-10)", "cells_in_the_ending": 1, "outer_planes_before_relaxing": "Ag, As at 0.5 Å, Ca at 1.0 Å, Ca at 2.1 Å", "on_the_relaxed_bare_face": "each element's outermost atom lies at a depth of 0.0 Å for Ag, 0.2 Å for As and 0.6 Å for Ca", "note": "The lattice lengths are the unstrained crystal's, and the bare levels the strained film's.", "hse06_gap_eV": 0.06, "r2scan_rvv10_gap_without_spin_orbit_coupling_eV": 0.1, "spin_orbit_coupling_included": true, "bare_ionisation_energy_eV": 3.75, "bare_electron_affinity_eV": 3.68}, "fit": "1 cell of CaAgAs(10-10) on 2 of GeS(100), with [0001] along [001], in 31.8 Å² and 76 atoms; the film is strained by +3.4% and +0.3% in the plane and −1.1% along its normal", "values": {"valence_offset_eV": 1.14, "conduction_offset_eV": -0.48, "work_of_separation_J_per_m2": 0.94, "shortest_distance_across_A": 2.53, "interface_dipole_eV": -0.31, "alignment": "straddling (type I), with the lower conduction edge in CaAgAs and the higher valence edge in CaAgAs"}, "standard_errors": {}, "definitions": {"valence_offset_eV": "The film's valence edge less the substrate's.", "conduction_offset_eV": "The film's conduction edge less the substrate's.", "work_of_separation_J_per_m2": "The energy to part the interface into two relaxed slabs, with the film still strained.", "shortest_distance_across_A": "The shortest distance between an atom of the substrate and one of the film.", "interface_dipole_eV": "How far joining raises the film's levels against the substrate's, from where a common vacuum level puts them."}, "search": ["the learned potential PET-MAD, with D3's dispersion, relaxed 48 placings of 3 pairs of endings, and has a work of separation of 0.95 J/m² for this one", "GeS ends, before relaxing and in one cell of its face, in GeS, GeS at 2.5 Å", "CaAgAs ends, before relaxing and in one cell of its face, in Ag, As at 0.5 Å, Ca at 1.0 Å, Ca at 2.1 Å"], "other_endings": ["in the same DFT with CaAgAs ending in Ca, As at 0.5 Å, Ag at 1.0 Å, CaAgAs at 2.6 Å, which ranks 0.05 J/m² behind: valence offset +1.03 eV, conduction offset −0.59 eV, dipole −1.48 eV and work of separation 0.87 J/m², with a bare ionisation energy of 2.66 eV for CaAgAs and As–Ge nearest across (its joined cell's furthest atom, of Ge, moved 0.44 Å)", "in the same DFT with CaAgAs ending in CaAgAs, Ag at 1.6 Å, As at 2.1 Å, Ca at 2.6 Å, which ranks 0.11 J/m² behind: valence offset +0.94 eV, conduction offset −0.68 eV, dipole −0.90 eV and work of separation 0.83 J/m², with a bare ionisation energy of 3.31 eV for CaAgAs and As–Ge nearest across (its joined cell's furthest atom, of Ge, moved 0.65 Å)"], "bonding": "shortest distance across 2.53 Å (Ag–Ge, the film's atom first); contacts within 1.17 times their covalent radii and 0.7 Å of both atoms' shortest: Ag–Ge 3.1 per nm² at 2.53 Å, As–Ge 3.1 per nm² at 2.62 Å, Ca–S 3.1 per nm² at 2.95 Å", "structure": {"cell_A": [[0.0, 4.409, 0.0], [-7.204, 0.0, 0.0], [0.0, 0.0, 64.0]], "symbols": "Ge S S Ge Ge S S Ge Ge S S Ge Ge S S Ge Ge S S Ge Ge S S Ge Ge S S Ge Ge S S Ge Ge S S Ge Ge S S Ge Ca Ag As Ag As Ca Ca As Ag Ca Ag As Ag As Ca Ca As Ag Ca Ag As Ag As Ca Ca As Ag Ca Ag As Ag As Ca Ca As Ag", "substrate_atoms": 40, "positions_from_the_learned_potential_A": [[-0.9, 2.65, 7.5], [-2.7, 4.25, 7.82], [-0.9, 2.06, 9.85], [-2.7, 0.46, 10.15], [-0.9, 3.83, 12.87], [-2.7, 2.24, 13.16], [-0.9, 0.03, 15.23], [-2.7, 1.63, 15.53], [-0.9, 2.78, 18.13], [-2.7, 4.38, 18.42], [-0.9, 2.17, 20.49], [-2.7, 0.58, 20.79], [-0.9, 3.83, 23.39], [-2.7, 2.24, 23.68], [-0.9, 0.03, 25.75], [-2.7, 1.63, 26.05], [-0.95, 2.76, 28.79], [-2.7, 4.31, 28.89], [-0.93, 2.14, 31.34], [-2.76, 0.41, 31.55], [-4.5, 2.65, 7.5], [-6.3, 4.25, 7.82], [-4.5, 2.06, 9.85], [-6.3, 0.46, 10.15], [-4.5, 3.83, 12.87], [-6.3, 2.24, 13.16], [-4.5, 0.03, 15.23], [-6.3, 1.63, 15.53], [-4.5, 2.78, 18.13], [-6.3, 4.38, 18.42], [-4.5, 2.17, 20.49], [-6.3, 0.58, 20.79], [-4.5, 3.83, 23.39], [-6.3, 2.24, 23.68], [-4.5, 0.03, 25.75], [-6.3, 1.63, 26.05], [-4.48, 2.73, 28.77], [-6.32, 4.35, 29.14], [-4.48, 2.18, 31.18], [-6.28, 0.67, 31.39], [-3.62, 2.19, 56.44], [-0.88, 4.4, 56.26], [-6.51, 2.2, 56.5], [-5.6, 4.4, 55.0], [-2.94, 4.4, 54.58], [-0.78, 2.2, 53.95], [-4.46, 2.2, 52.95], [-6.52, 4.41, 52.41], [-2.03, 4.38, 51.93], [-7.13, 2.21, 50.41], [-4.68, 0.01, 50.41], [-2.91, 2.19, 50.41], [-2.03, 4.39, 48.88], [-6.52, 4.4, 48.36], [-4.42, 2.19, 47.85], [-0.82, 2.19, 46.81], [-2.92, 4.4, 46.3], [-5.64, 4.38, 45.78], [-3.52, 2.21, 44.26], [-1.08, 0.01, 44.26], [-6.51, 2.19, 44.26], [-5.64, 4.39, 42.73], [-2.92, 4.4, 42.21], [-0.82, 2.19, 41.7], [-4.42, 2.19, 40.66], [-6.52, 4.4, 40.15], [-2.03, 4.38, 39.63], [-7.12, 2.19, 38.08], [-4.69, 4.4, 38.12], [-2.89, 2.19, 38.19], [-1.97, 0.01, 36.71], [-6.52, 4.38, 36.05], [-4.31, 2.2, 35.62], [-0.87, 2.23, 34.28], [-2.85, 0.03, 34.21], [-5.46, 4.35, 33.67]], "relaxed_positions_A": [[-0.9, 2.65, 7.5], [-2.7, 4.25, 7.82], [-0.9, 2.06, 9.85], [-2.7, 0.46, 10.15], [-0.9, 3.83, 12.87], [-2.7, 2.24, 13.16], [-0.9, 0.03, 15.23], [-2.7, 1.63, 15.53], [-0.9, 2.78, 18.13], [-2.7, 4.38, 18.42], [-0.9, 2.17, 20.49], [-2.7, 0.58, 20.79], [-0.9, 3.83, 23.39], [-2.7, 2.24, 23.68], [-0.9, 0.03, 25.75], [-2.7, 1.63, 26.05], [-0.95, 2.77, 28.79], [-2.69, 4.34, 28.87], [-0.92, 2.14, 31.32], [-2.75, 0.4, 31.57], [-4.5, 2.65, 7.5], [-6.3, 4.25, 7.82], [-4.5, 2.06, 9.85], [-6.3, 0.46, 10.15], [-4.5, 3.83, 12.87], [-6.3, 2.24, 13.16], [-4.5, 0.03, 15.23], [-6.3, 1.63, 15.53], [-4.5, 2.78, 18.13], [-6.3, 4.38, 18.42], [-4.5, 2.17, 20.49], [-6.3, 0.58, 20.79], [-4.5, 3.83, 23.39], [-6.3, 2.24, 23.68], [-4.5, 0.03, 25.75], [-6.3, 1.63, 26.05], [-4.47, 2.76, 28.75], [-6.33, 4.37, 29.13], [-4.47, 2.2, 31.15], [-6.26, 0.69, 31.36], [-3.61, 2.23, 56.46], [-0.86, 4.44, 56.28], [-6.5, 2.23, 56.51], [-5.59, 4.44, 55.02], [-2.92, 4.43, 54.59], [-0.77, 2.23, 53.97], [-4.45, 2.23, 52.96], [-6.51, 4.44, 52.43], [-2.02, 4.42, 51.95], [-7.11, 2.24, 50.42], [-4.67, 0.05, 50.42], [-2.9, 2.23, 50.42], [-2.02, 4.42, 48.9], [-6.51, 4.44, 48.38], [-4.41, 2.22, 47.87], [-0.81, 2.22, 46.83], [-2.91, 4.43, 46.32], [-5.62, 4.42, 45.8], [-3.51, 2.24, 44.27], [-1.07, 0.05, 44.27], [-6.5, 2.23, 44.27], [-5.62, 4.42, 42.75], [-2.91, 4.44, 42.23], [-0.81, 2.22, 41.72], [-4.41, 2.22, 40.68], [-6.51, 4.43, 40.17], [-2.02, 4.42, 39.65], [-7.12, 2.22, 38.1], [-4.68, 4.42, 38.14], [-2.89, 2.23, 38.17], [-1.96, 0.03, 36.68], [-6.52, 4.41, 36.06], [-4.32, 2.23, 35.61], [-0.88, 2.25, 34.27], [-2.89, 0.07, 34.17], [-5.5, 4.39, 33.67]], "largest_force_eV_per_A": 0.02}, "notes_on_the_results": {"warnings": ["The comparison with measurements had no search of the whole zone, and took every spin–orbit shift from r²SCAN, so it doesn't test how the edges of CaAgAs are found here."]}, "run_times": ["structure search with the learned potential PET-MAD and D3 (76 atoms): 126 s on 16 vCPUs (Intel Xeon).", "r²SCAN+rVV10 potentials and edges of a bulk crystal in our DFT code, 2 runs (8 to 9 atoms): 6 s each on 16 vCPUs (AMD EPYC, Intel Xeon).", "HSE06 band edges of a bulk crystal in our DFT code, 2 runs (8 to 9 atoms): 6 to 12 s each on 16 vCPUs (AMD EPYC).", "r²SCAN+rVV10 relaxation of a slab in our DFT code, 7 runs (36 to 76 atoms): 34 to 309 s each on 16 vCPUs (AMD EPYC, Intel Xeon).", "r²SCAN+rVV10 single point of a slab in our DFT code, 7 runs (36 to 76 atoms): 16 to 266 s each on 16 vCPUs (AMD EPYC, Intel Xeon).", "HSE06 band edges of GeS, at listed points and over the zone, in our DFT code (8 atoms): 12 s on 16 vCPUs (AMD EPYC).", "HSE06 band edges of CaAgAs, at listed points and over the zone, in our DFT code (9 atoms): 65 s on 16 vCPUs (Intel Xeon).", "HSE06 band edges of CaAgAs over the zone, without and with spin–orbit coupling, each started from r²SCAN, in our DFT code (9 atoms): 1,268 s on 16 vCPUs (Intel Xeon)."]}